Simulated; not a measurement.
{"formula": "Sr3Au4", "space_group": "Immm", "property": "orbital make-up of the electronic states", "method": {"name": "r²SCAN, with Löwdin's projections of the states", "program": "our DFT code", "known_error": "In our tests on 61 crystals, our DFT code and VASP agreed within 0.05 eV on a centre and 1 point on a share nine times in ten, but another choice of orbitals often changes a share by 10 to 60% of itself, and typically moves a centre by 0.1 eV, or by 0.3 for an early metal's d and 0.7 for a metal's p."}, "notes": ["Our DFT code projects the states on free atoms' orbitals, made orthogonal by Löwdin's method, and our own script averages over energy, so counts and shares are approximate.", "A shell's centre is the mean energy of the middle 80% of its filled states, over all its element's atoms, and its marks are the means around their 10% and 90% points. Its count includes its share of the bonds, so a formally empty shell has one too.", "Energies are from the Fermi level, and states are counted down to −12 eV. A shell may have gaps between its marks, so its centre is a mean and needn't be a level. Weight in a distant band can pull a mark far out, and the centre too.", "Densities of states are of both spins, and are converged to about 5%, except beside narrow peaks and in dips. Those at the Fermi level are averaged over about 0.1 eV, so beside a steep edge they take in its tail.", "The empty d shell of Sr is projected on for the shares, and not for the counts.", "The d shell of Sr is wide enough to take in part of the neighbours' states, so its weight at the Fermi level can be too high.", "These states are calculated without spin–orbit coupling, which would split Au 5d."], "caution": "Some of these results are doubtful; see the notes after them.", "structure": {"cell": {"a": 4.189, "b": 4.578, "c": 20.483}, "sites": [["Sr", "2a", 0, 0, 0], ["Sr", "4j", 0.5, 0, 0.3153], ["Au", "4i", 0, 0, 0.4331], ["Au", "4j", 0.5, 0, 0.1515]], "relaxed_in": "r²SCAN", "starting_structure": "a guess, made by putting other elements into another crystal's structure, and relaxing or resizing it with learned potentials"}, "values": {"filled_shells": {"Au 5d": {"electrons_per_atom": 9.9, "centre_eV": -4.55, "lower_mark_eV": -5.5, "upper_mark_eV": -3.5}}, "states_at_the_fermi_level_per_eV_per_atom": 0.43, "mean_states_per_eV_per_atom_in_ranges_from_the_fermi_level": {"−1.5 to 0 eV": 0.31, "−0.3 to 0 eV": 0.4, "0 to 0.3 eV": 0.4, "0 to 1.5 eV": 0.6}, "shares_at_the_fermi_level_percent": {"Sr 4d": 47, "Au 5d": 5, "the rest": 48}, "states_at_the_fermi_level_per_eV_per_atom_of_its_element": {"Sr 4d": 0.48, "Au 5d": 0.037}}, "ground_state": {"method": "r²SCAN", "program": "our DFT code", "energy_above_hull_meV_per_atom": 0, "magnetic_order": "none"}, "notes_on_the_results": {"notes": ["Within 1.5 eV of the Fermi level the density of states, per eV and atom and averaged over about 0.1 eV, is highest (0.79) at +0.95 eV. Within 1.5 eV of the Fermi level it is lowest (0.19) at the lower end of that range.", "The rest of the states lies in shells that aren't named, such as most elements' outer s, or in no orbital, as between the atoms. At the Fermi level it is so large that the named shells are a poor description. Most metals' empty p shells aren't projected on, so their neighbours' counts and shares take in part of that weight."]}, "run_times": {"this_property": ["Our DFT code, r²SCAN single point with density of states, 2 runs (7 atoms, 9×9×9 k-mesh, 16×16×16 k-mesh for the density of states): 43 to 46 s each on 16 vCPUs (AMD EPYC).", "Of these, the runs added for the analysis of the shells (methods run: r²SCAN) used 11 vCPU-minutes.", "Of these, the runs added for the analysis of the Fermi level (methods run: r²SCAN) used 12 vCPU-minutes.", "A calculation may also rest on runs that weren't added for it."]}}